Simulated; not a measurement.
{"property": "nucleation of a metal on a surface: a small cluster, flat against heaped", "metal": "Au", "atoms": 3, "substrate": "bare WC(0001), ending in W", "series": ["Au clusters on bare WC(0001), ending in W, by the number of atoms", "Clusters of 3 atoms on bare WC(0001), ending in W, by the metal", "Clusters of 3 Au atoms, by the substrate"], "slab": "The slab was cut from the bulk crystal, with 7 atomic layers, and W outermost on both sides. The lowest 3 are held at the bulk's places. Its cell has 84 atoms.", "method": "Plane-wave PAW DFT, with a dipole correction, a 3×3 k-mesh and 0.15 eV of Gaussian smearing, from which the energies are extrapolated to none. r²SCAN+rVV10 (cutoff 450 eV) chose the structures. RPBE (420 eV) and PBEsol (420 eV) relaxed those again wherever they give a value, with no wider search. All are on r²SCAN+rVV10's lattice. In the DFT code each final energy had a search for lower electronic states with collinear spins, which doesn't try every magnetic order. There is no spin–orbit, zero-point or thermal term, and no vibrations were calculated. The free atom is in each method's lowest state, which needn't be the real atom's.", "search": "The learned potentials PET-MAD-S v1.6.0 and PET-OMat-S v1.0.0 (with D3) and a third one relaxed 370 random, grown and altered starts, and any that split or came within 4.3 Å of its periodic image was dropped. r²SCAN+rVV10 at 450 eV on a 2×2 k-mesh shifted off Γ began to relax 16 of their low structures, and went on with 3, of which 2 had the full settings. A potential also chose some of the relaxations' steps, but every structure here ends on DFT's own forces (at most 0.06 eV/Å, or 0.08 in the other relaxed methods).", "definitions": "A cluster is heaped if an atom sits on top of others, or stands over 1.2 Å above one and clearly further from the slab, so an upright one counts. Any other is called flat, and can be tilted, puckered or even three-dimensional. Either may be a saddle. One under which a bond of the slab has parted counts apart, as reacted. Reactions, alloying and defects weren't searched for. But for their difference, the energies are of the lower of flat and heaped, and a positive binding is a gain.", "known_errors": "This method missed our own marks against measurements. In r²SCAN+rVV10, dimers' binding on metals had a median error of 47% (0.09 eV; always guessing the measured median gives 34%), too strong in 6 of 14, with the right sign in 10 of 11 changes over 0.1 eV. Lone atoms' binding, nearly all on metals, had a median error of 26% (0.53 eV; always guessing the measured median gives 15%), too strong in 21 of 26, with the right sign in 48 of 62 changes over 0.1 eV. Whether the flat cluster of six is the lower gave the observed wetting in 50 of 59 pairs, and wrongly said 'wets' in 9 and 'does not wet' in 0, while guessing that metals alone are wetted gets 50. No nitride, silica or passivated face was among these. A search of twice the effort from another seed, on 25 random pairs of this sort, ended over 0.1 eV lower for 8 of 129 structures and as much higher for 1 (by at most 1.2 eV, or 11% of that one's binding against free atoms). It found 6 forms that the first hadn't, and missed 3. With a denser mesh (and a metal one layer thicker) or a wider sheet, the binding per atom of 12 clusters of four against free atoms moved by at most 0.09 eV (2%). Heaped less flat moved by at most 0.11 eV (10% of its mean size), but for one case whose new search missed the lowest heap, by 2.0 eV.", "energies_eV": {"heaped less flat, for the whole cluster (positive if flat is lower)": {"r²SCAN+rVV10": 0.93, "RPBE": 0.47, "PBEsol": 0.98}, "binding per atom, against lone adatoms": {"r²SCAN+rVV10": -0.02, "RPBE": -0.06, "PBEsol": 0.06}, "binding of the last atom, against a lone adatom": {"r²SCAN+rVV10": 0.02, "RPBE": -0.05, "PBEsol": 0.16}, "energy per atom over the bulk metal": {"r²SCAN+rVV10": -0.32, "RPBE": -0.52, "PBEsol": -0.37}, "binding per atom, against free atoms": {"r²SCAN+rVV10": 4.14, "RPBE": 2.98, "PBEsol": 4.11}}, "agreement_on_the_sign": {"heaped less flat, for the whole cluster (positive if flat is lower)": "all 3 methods agree", "binding per atom, against lone adatoms": "the methods disagree"}, "structures_in_r²SCAN+rVV10": {"surface_cell_ang": [[10.07, 0.0], [-5.04, 8.72]], "flat": {"shape": "planar", "raised_atoms": 0, "distances_between_neighbours_ang": [2.9, 2.9, 2.9], "each_atom's_nearest_in_the_slab_ang": ["W 2.67, W 2.75, W 2.75", "W 2.66, W 2.75, W 2.75", "W 2.67, W 2.75, W 2.75"], "heights_over_the_clean_slab's_highest_atom_but_H_ang": [2.15, 2.15, 2.15], "largest_move_of_a_slab_atom_but_H_ang": 0.08, "bader_charge_e": -1.56, "atoms'_Hirshfeld_moments_muB": [0.0, 0.0, 0.0], "moment_of_the_cell_muB": 0.0, "work_function_eV": 4.42, "binding_within_the_cluster_lifted_off_and_frozen_eV": 3.36, "binding_of_that_frozen_cluster_to_the_slab_eV": 9.04, "distance_to_its_periodic_image_ang": 7.7, "atoms_from_its_middle_ang": ["Au -0.84 1.45 0.00", "Au -0.84 -1.45 0.00", "Au 1.68 0.00 0.00"], "nearest_slab_atoms_ang": ["W 0.00 0.00 -2.07", "W 0.00 2.97 -2.14", "W 2.57 1.48 -2.14", "W 2.57 -1.49 -2.14", "W 0.00 -2.97 -2.14", "W -2.57 1.48 -2.14", "W -2.57 -1.48 -2.14"]}, "heaped": {"shape": "planar", "raised_atoms": 1, "distances_between_neighbours_ang": [2.64, 2.64, 2.94], "each_atom's_nearest_in_the_slab_ang": ["W 2.70, W 2.71, W 2.73", "W 2.70, W 2.71, W 2.73", "W 4.37"], "heights_over_the_clean_slab's_highest_atom_but_H_ang": [2.12, 2.12, 4.32], "largest_move_of_a_slab_atom_but_H_ang": 0.06, "bader_charge_e": -1.15, "atoms'_Hirshfeld_moments_muB": [0.0, 0.0, 0.0], "moment_of_the_cell_muB": 0.0, "work_function_eV": 4.77, "binding_within_the_cluster_lifted_off_and_frozen_eV": 3.9, "binding_of_that_frozen_cluster_to_the_slab_eV": 7.57, "distance_to_its_periodic_image_ang": 7.7, "atoms_from_its_middle_ang": ["Au -0.01 -1.47 -0.73", "Au -0.01 1.47 -0.73", "Au 0.02 0.00 1.46"], "nearest_slab_atoms_ang": ["W 0.86 0.00 -2.82", "W 0.83 -2.95 -2.84", "W 0.83 2.95 -2.84", "W -1.75 -1.47 -2.84", "W -1.75 1.47 -2.84"]}}, "lone_adatom": {"binding_against_the_free_atom_eV": {"r²SCAN+rVV10": 4.15, "RPBE": 3.03, "PBEsol": 4.05}, "in_r²SCAN+rVV10": {"each_atom's_nearest_in_the_slab_ang": ["W 2.69, W 2.69, W 2.69"], "heights_over_the_clean_slab's_highest_atom_but_H_ang": [2.07], "largest_move_of_a_slab_atom_but_H_ang": 0.06, "bader_charge_e": -0.51, "atoms'_Hirshfeld_moments_muB": [0.0], "moment_of_the_cell_muB": 0.0, "work_function_eV": 4.54}}, "free_atom's_unpaired_electrons": {"r²SCAN+rVV10": 1.0, "RPBE": 1.0, "PBEsol": 1.0}, "bulk_metal_cohesive_energy_eV": {"r²SCAN+rVV10": 3.82, "RPBE": 2.46, "PBEsol": 3.73}, "clean_slab_in_r²SCAN+rVV10": {"work_function_eV": 5.18}, "other_runs": "Those of the lone adatom, the clean slab and the other references are in this pair's record of two atoms, and each smaller cluster's in its own.", "run_times": ["relaxations with a learned potential, and not DFT, 4 runs (87 atoms): 1 to 10 s each on one shared H100.", "search for a cluster's structures on the learned potential PET-MAD-S v1.6.0 (87 atoms): 397 s on 8 vCPUs (AMD EPYC).", "search for a cluster's structures on the learned potential PET-OMat-S v1.0.0 (87 atoms): 211 s on 8 vCPUs (AMD EPYC).", "r²SCAN+rVV10 points of a first look at a cluster, in the DFT code, 7 runs (87 atoms): 65 to 187 s each on 8 vCPUs (AMD EPYC, AMD EPYC 9755, Intel Xeon).", "r²SCAN+rVV10 points of a first look at a cluster (first steps chosen on PET-MAD-S v1.6.0, corrected to them), in the DFT code, 4 runs (87 atoms): 114 to 121 s each on 8 vCPUs (AMD EPYC 9755, Intel Xeon).", "r²SCAN+rVV10 points of a first look at a cluster (first steps chosen on PET-OMat-S v1.0.0, corrected to them), in the DFT code, 5 runs (87 atoms): 79 to 211 s each on 8 vCPUs (Intel Xeon).", "r²SCAN+rVV10 points that relax a cluster, with the search for lower states (first steps chosen on PET-MAD-S v1.6.0, corrected to them), in the DFT code (87 atoms): 469 s on 16 vCPUs (AMD EPYC).", "r²SCAN+rVV10 points that relax a cluster, with the search for lower states, in the DFT code (87 atoms): 689 s on 16 vCPUs (Intel Xeon 6975P-C).", "RPBE points that relax a cluster, with the search for lower states (first steps chosen on PET-MAD-S v1.6.0, corrected to them), in the DFT code (87 atoms): 482 s on 16 vCPUs (AMD EPYC 9755).", "PBEsol points that relax a cluster, with the search for lower states (first steps chosen on PET-MAD-S v1.6.0, corrected to them), in the DFT code (87 atoms): 1,062 s on 16 vCPUs (Intel Xeon).", "r²SCAN+rVV10 single points of a cluster lifted off its slab, with the search for lower states, in the DFT code, 2 runs (3 atoms): 48 to 78 s each on 8 vCPUs (AMD EPYC 9755).", "RPBE points that relax a cluster, with the search for lower states, in the DFT code (87 atoms): 281 s on 16 vCPUs (AMD EPYC).", "PBEsol points that relax a cluster, with the search for lower states, in the DFT code (87 atoms): 280 s on 16 vCPUs (Intel Xeon)."]}